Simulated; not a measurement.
{"formula": "NiPd2As2", "space_group": "Ibam", "property": "plasma frequency and Fermi velocity", "method": {"name": "r²SCAN", "program": "The DFT code and BoltzTraP2 26.3.1", "known_error": "In our tests on 28 metals, its plasma frequencies missed the measured ones by 13% in the median and were mostly too high, most of all in the magnets Fe and FeSn, at 1.7 and 2.6 times the measured."}, "notes": ["BoltzTraP2 interpolated the bands from 560 irreducible k-points. The sums over the Fermi surface are at 300 K, without spin–orbit coupling. The plasma frequency is Drude's, unscreened. All electrons are taken to have one mean free path λ, which isn't calculated. Correlations that make electrons heavier are left out."], "structure": {"cell": {"a": 6.042, "b": 10.403, "c": 4.884}, "sites": [["Ni", "4a", 0, 0, 0.25], ["Pd", "8j", 0.1343, 0.3879, 0], ["As", "8j", 0.2231, 0.1432, 0]], "relaxed_in": "r²SCAN", "starting_structure": "a guess, made by putting other elements into another crystal's structure, and relaxing or resizing it with learned potentials"}, "values": {"plasma_frequency_eV": 4.52, "rms_fermi_velocity_1e5_m_per_s": 5.55, "resistivity_times_mean_free_path_1e-16_ohm_m2": 14.6, "lowest_plasma_frequency_eV": 3.64, "highest_plasma_frequency_eV": 5.39, "resistivity_times_mean_free_path_along_best_axis_1e-16_ohm_m2": 10.6, "resistivity_times_mean_free_path_along_worst_axis_1e-16_ohm_m2": 22.3}, "ground_state": {"method": "r²SCAN", "program": "dft", "energy_above_hull_meV_per_atom": 0, "magnetic_order": "none"}, "notes_on_the_results": {"notes": ["The plasma frequency is 5.39 eV along b, 4.35 along a and 3.64 along c, with a root mean square of 4.52. On their own k-mesh, these sums have 0.39 states per eV and atom at the Fermi level.", "The resistivity times λ is 10.6 × 10⁻¹⁶ Ω m² along b, 15.2 along a and 22.3 along c, with a harmonic mean of 14.6."]}, "run_times": {"this_property": ["r²SCAN single point with band energies, 5 runs (10 atoms, 300 k-points): from 10 s (bands at 102 k-points) to 25 s (bands at 560 k-points) on 16 vCPUs (AMD EPYC), summing to 91 s.", "BoltzTraP2, band interpolation and Boltzmann transport, 3 runs (10 atoms): from 6 s (5 bands, 102 irreducible k-points) to 7 s (6 bands, 258 irreducible k-points) on 4 vCPUs (AMD EPYC), summing to 19 s.", "Together these used 26 vCPU-minutes."]}}